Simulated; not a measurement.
{"series": "Reactions with BCl3 in the gas: addition, by its B–Cl, at a precursor's O", "what_changes": "the precursor, which may be a fragment of one or the product of its earlier exchanges, and may never have been made", "about": "These values are gathered from the members' own records, and the series may have further members that aren't given here. A pair of members is compared in the methods that have both. The methods disagree on it if two put it in opposite orders, each by more than any stated margin, and it's otherwise too close to tell if one is within that margin. Signs are counted likewise. A percentage is null where the mean size is within the margin. Agreement between methods doesn't show that they're right.", "quantities": [{"quantity": "the reaction's enthalpy at 298 K, in kJ/mol", "methods_and_checks": ["Single points in def2-TZVPD in PySCF, on ωB97X-D3(BJ) structures (or in a few cases ωB97X-V's) that the learned potential OrbMol-v2 proposed, with harmonic thermal terms. Each is one reaction of free molecules in the gas, which was listed by rule, and the pair may react faster in another way. Against measurements on small molecules, ωB97M-V missed three of our five marks. Its reaction enthalpies are off by 7 kJ/mol on average (8%) in 27 cases with no transition metal, which passed, and by 20 (24%) in 14 with one, which missed. Its 16 rates of abstraction are off threefold on average, which passed. Its 12 other rates are off twentyfold, and their changes between like cases by 106%, which missed. The worst are its only two of transition metals: Ti(NMe2)4 with NH3 is ten million times too slow, for no known reason, and Fe(CO)4 with H2, which changes spin, 20,000 times too fast. Its 20 activation energies are off by 7 kJ/mol (42%), which missed. In that order CCSD(T), which lacks that Ti case, is off by 6%, 16%, elevenfold, eightfold and 21%. Four more cases have no calculated rate. Nearly all the rates are of silanes and germanes, and none is of Mo, W, Ru, Rh or Ir, nor of an exchange between centres, a silylation, an addition to an oxo or a transfer of O."], "members": [{"member": "CrO2Cl2 + BCl3 → CrO(BCl2O)Cl3", "note": "Its own record has doubts.", "ωB97M-V": 57.2, "PW6B95-D3(BJ)": 40.1, "PBE0-D3(BJ)": 44.1, "r²SCAN-D4": 31.2}, {"member": "MoO2Br2 + BCl3 → MoO(BCl2O)Br2Cl", "note": "Its own record has doubts.", "ωB97M-V": -36.2, "PW6B95-D3(BJ)": -49.3, "PBE0-D3(BJ)": -45.4, "r²SCAN-D4": -50.0}, {"member": "MoO2Cl2 + BCl3 → MoO(BCl2O)Cl3", "note": "Its own record has doubts.", "ωB97M-V": -39.5, "PW6B95-D3(BJ)": -50.4, "PBE0-D3(BJ)": -47.0, "r²SCAN-D4": -53.6}, {"member": "MoO2F2 + BCl3 → MoO(BCl2O)ClF2", "note": "Its own record has doubts.", "ωB97M-V": -74.5, "PW6B95-D3(BJ)": -79.1, "PBE0-D3(BJ)": -76.0, "r²SCAN-D4": -90.0}, {"member": "MoOCl3 + BCl3 → Mo(BCl2O)Cl4", "note": "Its own record has doubts.", "ωB97M-V": -23.4, "PW6B95-D3(BJ)": -40.2, "PBE0-D3(BJ)": -36.5, "r²SCAN-D4": -44.8}, {"member": "MoOCl4 + BCl3 → Mo(BCl2O)Cl5", "note": "Its own record has doubts.", "ωB97M-V": 48.2, "PW6B95-D3(BJ)": 18.5, "PBE0-D3(BJ)": 21.8, "r²SCAN-D4": 5.8}, {"member": "MoOF4 + BCl3 → Mo(BCl2O)ClF4", "note": "Its own record has doubts.", "ωB97M-V": 20.3, "PW6B95-D3(BJ)": 2.5, "PBE0-D3(BJ)": 4.0, "r²SCAN-D4": -16.6}, {"member": "OsO4 + BCl3 → OsO3(BCl2O)Cl", "ωB97M-V": 27.1, "PW6B95-D3(BJ)": 22.3, "PBE0-D3(BJ)": 25.4, "r²SCAN-D4": 18.4}, {"member": "RuOF4 + BCl3 → Ru(BCl2O)ClF4 (Ru(BCl2O)ClF4 as a triplet)", "note": "Its own record has doubts.", "ωB97M-V": -24.6, "PW6B95-D3(BJ)": -36.0, "PBE0-D3(BJ)": -41.2, "r²SCAN-D4": -52.8}, {"member": "VOCl3 + BCl3 → V(BCl2O)Cl4", "note": "Its own record has doubts.", "ωB97M-V": 53.9, "PW6B95-D3(BJ)": 28.3, "PBE0-D3(BJ)": 32.1, "r²SCAN-D4": 15.7}, {"member": "WO2Cl2 + BCl3 → WO(BCl2O)Cl3", "ωB97M-V": -86.5, "PW6B95-D3(BJ)": -92.0, "PBE0-D3(BJ)": -88.2, "r²SCAN-D4": -90.6}, {"member": "WOCl4 + BCl3 → W(BCl2O)Cl5", "note": "Its own record has doubts.", "ωB97M-V": -9.7, "PW6B95-D3(BJ)": -31.2, "PBE0-D3(BJ)": -27.6, "r²SCAN-D4": -36.2}, {"member": "WOF4 + BCl3 → W(BCl2O)ClF4", "note": "Its own record has doubts.", "ωB97M-V": -49.1, "PW6B95-D3(BJ)": -58.2, "PBE0-D3(BJ)": -55.9, "r²SCAN-D4": -67.4}], "agreement": {"margin": 4.0, "all methods": {"on_each_member's_sign": {"agree": 12, "disagree": 1}, "on_each_pair's_order": {"agree": 70, "disagree": 2, "too_close_to_tell": 6}}, "PW6B95-D3(BJ) against ωB97M-V": {"on_each_member's_sign": {"agree": 12, "disagree": 0, "too_close_to_tell": 1}, "on_each_pair's_order": {"agree": 74, "disagree": 0, "too_close_to_tell": 4}, "mean_difference": -14.5, "mean_absolute_difference_as_percent_of_the_mean_size": 34.2, "mean_absolute_difference_in_changes_between_members_as_percent_of_their_mean_size": 16.3}, "PBE0-D3(BJ) against ωB97M-V": {"on_each_member's_sign": {"agree": 12, "disagree": 0, "too_close_to_tell": 1}, "on_each_pair's_order": {"agree": 74, "disagree": 0, "too_close_to_tell": 4}, "mean_difference": -11.8, "mean_absolute_difference_as_percent_of_the_mean_size": 27.9, "mean_absolute_difference_in_changes_between_members_as_percent_of_their_mean_size": 16.5}, "r²SCAN-D4 against ωB97M-V": {"on_each_member's_sign": {"agree": 12, "disagree": 1}, "on_each_pair's_order": {"agree": 70, "disagree": 1, "too_close_to_tell": 7}, "mean_difference": -22.6, "mean_absolute_difference_as_percent_of_the_mean_size": 53.5, "mean_absolute_difference_in_changes_between_members_as_percent_of_their_mean_size": 24.4}}}, {"quantity": "the enthalpy of the fastest path's highest saddle over the free reactants at 298 K, in kJ/mol", "methods_and_checks": ["Single points in def2-TZVPD in PySCF, on ωB97X-D3(BJ) structures (or in a few cases ωB97X-V's) that the learned potential OrbMol-v2 proposed, with harmonic thermal terms. Each is one reaction of free molecules in the gas, which was listed by rule, and the pair may react faster in another way. Against measurements on small molecules, ωB97M-V missed three of our five marks. Its reaction enthalpies are off by 7 kJ/mol on average (8%) in 27 cases with no transition metal, which passed, and by 20 (24%) in 14 with one, which missed. Its 16 rates of abstraction are off threefold on average, which passed. Its 12 other rates are off twentyfold, and their changes between like cases by 106%, which missed. The worst are its only two of transition metals: Ti(NMe2)4 with NH3 is ten million times too slow, for no known reason, and Fe(CO)4 with H2, which changes spin, 20,000 times too fast. Its 20 activation energies are off by 7 kJ/mol (42%), which missed. In that order CCSD(T), which lacks that Ti case, is off by 6%, 16%, elevenfold, eightfold and 21%. Four more cases have no calculated rate. Nearly all the rates are of silanes and germanes, and none is of Mo, W, Ru, Rh or Ir, nor of an exchange between centres, a silylation, an addition to an oxo or a transfer of O."], "members": [{"member": "CrO2Cl2 + BCl3 → CrO(BCl2O)Cl3", "note": "Its own record has doubts.", "ωB97M-V": 65.1, "PW6B95-D3(BJ)": 49.7, "PBE0-D3(BJ)": 48.4, "r²SCAN-D4": 39.0}, {"member": "MoO2(acac)2 + BCl3 → MoO(BCl2O)(acac)2Cl (acac is acetylacetonate, C5H7O2)", "note": "Its own record has doubts.", "ωB97M-V": -8.6, "PW6B95-D3(BJ)": -10.1, "PBE0-D3(BJ)": -11.8, "r²SCAN-D4": -21.6}, {"member": "MoO2Br2 + BCl3 → MoO(BCl2O)Br2Cl", "note": "Its own record has doubts.", "ωB97M-V": 9.8, "PW6B95-D3(BJ)": 5.9, "PBE0-D3(BJ)": 3.7, "r²SCAN-D4": 2.8}, {"member": "MoO2Cl2 + BCl3 → MoO(BCl2O)Cl3", "note": "Its own record has doubts.", "ωB97M-V": 6.3, "PW6B95-D3(BJ)": -2.1, "PBE0-D3(BJ)": -4.5, "r²SCAN-D4": -5.8}, {"member": "MoO2F2 + BCl3 → MoO(BCl2O)ClF2", "note": "Its own record has doubts.", "ωB97M-V": 12.5, "PW6B95-D3(BJ)": 12.7, "PBE0-D3(BJ)": 12.8, "r²SCAN-D4": 8.9}, {"member": "MoOCl3 + BCl3 → Mo(BCl2O)Cl4", "note": "Its own record has doubts.", "ωB97M-V": 1.6, "PW6B95-D3(BJ)": -0.8, "PBE0-D3(BJ)": -3.1, "r²SCAN-D4": -2.5}, {"member": "MoOCl4 + BCl3 → Mo(BCl2O)Cl5", "note": "Its own record has doubts.", "ωB97M-V": 56.9, "PW6B95-D3(BJ)": 47.8, "PBE0-D3(BJ)": 49.9, "r²SCAN-D4": 47.2}, {"member": "MoOF4 + BCl3 → Mo(BCl2O)ClF4", "note": "Its own record has doubts.", "ωB97M-V": 65.3, "PW6B95-D3(BJ)": 62.6, "PBE0-D3(BJ)": 62.2, "r²SCAN-D4": 55.1}, {"member": "VOCl3 + BCl3 → V(BCl2O)Cl4", "note": "Its own record has doubts.", "ωB97M-V": 67.1, "PW6B95-D3(BJ)": 45.9, "PBE0-D3(BJ)": 45.0, "r²SCAN-D4": 33.5}, {"member": "WOCl4 + BCl3 → W(BCl2O)Cl5", "note": "Its own record has doubts.", "ωB97M-V": 48.8, "PW6B95-D3(BJ)": 44.1, "PBE0-D3(BJ)": 46.5, "r²SCAN-D4": 45.7}, {"member": "WOF4 + BCl3 → W(BCl2O)ClF4", "note": "Its own record has doubts.", "ωB97M-V": 49.5, "PW6B95-D3(BJ)": 49.6, "PBE0-D3(BJ)": 50.9, "r²SCAN-D4": 46.4}], "agreement": {"margin": 4.0, "all methods": {"on_each_member's_sign": {"agree": 8, "disagree": 1, "too_close_to_tell": 2}, "on_each_pair's_order": {"agree": 40, "disagree": 6, "too_close_to_tell": 9}}, "PW6B95-D3(BJ) against ωB97M-V": {"on_each_member's_sign": {"agree": 9, "disagree": 0, "too_close_to_tell": 2}, "on_each_pair's_order": {"agree": 41, "disagree": 0, "too_close_to_tell": 14}, "mean_difference": -6.27, "mean_absolute_difference_as_percent_of_the_mean_size": 17.8, "mean_absolute_difference_in_changes_between_members_as_percent_of_their_mean_size": 21.9}, "PBE0-D3(BJ) against ωB97M-V": {"on_each_member's_sign": {"agree": 8, "disagree": 1, "too_close_to_tell": 2}, "on_each_pair's_order": {"agree": 40, "disagree": 2, "too_close_to_tell": 13}, "mean_difference": -6.75, "mean_absolute_difference_as_percent_of_the_mean_size": 19.8, "mean_absolute_difference_in_changes_between_members_as_percent_of_their_mean_size": 23.6}, "r²SCAN-D4 against ωB97M-V": {"on_each_member's_sign": {"agree": 8, "disagree": 1, "too_close_to_tell": 2}, "on_each_pair's_order": {"agree": 40, "disagree": 6, "too_close_to_tell": 9}, "mean_difference": -11.4, "mean_absolute_difference_as_percent_of_the_mean_size": 32.1, "mean_absolute_difference_in_changes_between_members_as_percent_of_their_mean_size": 31.0}}}]}